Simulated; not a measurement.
{"material": "R-3 CaSnF₆(11-20) on Fm-3m PbS(100)", "family": "junctions of semiconductors and insulators", "design": {"substrate": "PbS", "film": "CaSnF6", "fit": 1}, "method": "One abrupt interface between two stoichiometric slabs in vacuum, at 0 K, with the film strained to the substrate. Indices are on the axes of each space group's standard setting. Each crystal was relaxed beforehand in r²SCAN+rVV10 in VASP. The learned potential PET-MAD ranked its faces and endings, and with D3 chose the arrangement, and but for magnetic metals and some other magnets set the film's thinning and inner displacements and each slab's far face, which DFT holds as they are. r²SCAN+rVV10 in our DFT code (PAW, 480 eV, dipole correction) relaxed up to 6 Å on each side of the interface, and the same atoms of each slab alone, for up to three pairs of endings. The values are those of the pair with the highest work of separation less the cost of its two cuts, which is the potential's less what the bare slabs gain in DFT. Band edges are those of the unstrained bulk crystals in HSE06, plus any spin–orbit shift, lined up by the atoms' potentials in each slab's middle, and followed to the interface along any field there. The spin–orbit shifts of PbS are HSE06's own, on that build. They're how far the whole zone's edges move, against the mean potential, when the coupling is turned on. The spin–orbit shifts of CaSnF₆ are from r²SCAN in VASP.", "check_against_measurements": {"summary": "The valence offsets were compared with published measurements on 103 pairs, whatever face was measured, and the conduction offsets on 40, many of them derived from measured gaps. They were 0.91 and 0.93 eV off (root mean square). Half of the valence offsets were within 0.38 eV, but 19 missed by over 1 eV, and the worst by 3.9 eV. Sorted afterwards, those with a face that is said to be made neutral by a partly filled plane, or with a warning of a field, did no better than predicting no change, and those with a gap of over 6 eV were about 1.2 eV off. The work and the dipole are unchecked. About a fifth of the library was added after this comparison: most of its magnets, ordered alloys and semimetals, every crystal of over 24 atoms, and those with Pr, Nd or a noble gas.", "properties": {"valence offset": {"bar": "missed, with a mean error in a change of 0.92 eV, against a bar of 0.35 and 1.76 for predicting no change", "least_change_taken_as_resolved": "0.95 eV"}, "conduction offset": {"bar": "missed, with a mean error in a change of 0.70 eV, against a bar of 0.35 and 1.42 for predicting no change", "least_change_taken_as_resolved": "0.95 eV"}}}, "known_limit": "Our DFT code often warns that a k-mesh, which is shifted off Γ, lacks the crystal's symmetry. For 107 bulk crystals with that warning, the HSE06 gaps were within 0.1 eV of VASP's. Its effect on the slabs is untested.", "warnings": ["Nothing tests how far the two crystals would react in time, or whether this interface could be grown. Other faces, endings or oxygen contents can give very different values."], "caution": "Some of these results are doubtful; see the notes after them.", "substrate": {"formula": "PbS", "space_group": "Fm-3m", "lattice_lengths_A": [5.944, 5.944, 5.944], "face": "(100)", "cells_in_the_ending": 1, "outer_planes_before_relaxing": "PbS, PbS at 3.0 Å", "on_the_relaxed_bare_face": "each element's outermost atom lies at a depth of 0.0 Å for Pb and 0.0 Å for S", "hse06_gap_eV": 0.3, "r2scan_rvv10_gap_without_spin_orbit_coupling_eV": 0.59, "spin_orbit_coupling_included": true, "bare_ionisation_energy_eV": 4.4, "bare_electron_affinity_eV": 4.1}, "film": {"formula": "CaSnF6", "space_group": "R-3", "lattice_lengths_A": [5.176, 5.176, 15.222], "face": "(11-20)", "cells_in_the_ending": 1, "outer_planes_before_relaxing": "F, F₂ at 0.8 Å, CaSn at 1.6 Å, F₃ at 2.5 Å (the cut goes through a plane of F₃, and leaves it partly filled, with F)", "on_the_relaxed_bare_face": "each element's outermost atom lies at a depth of 0.0 Å for F, 1.1 Å for Ca and 1.2 Å for Sn", "note": "The lattice lengths are the unstrained crystal's, and the bare levels the strained film's.", "hse06_gap_eV": 7.97, "r2scan_rvv10_gap_without_spin_orbit_coupling_eV": 6.47, "spin_orbit_coupling_included": true, "bare_ionisation_energy_eV": 11.13, "bare_electron_affinity_eV": 3.16}, "fit": "2 cells of CaSnF₆(11-20) on 5 of PbS(100), with [1-10-1] along [001], in 88.3 Å² and 192 atoms; the film is strained by +1.1% and −4.0% in the plane and −0.4% along its normal", "values": {"valence_offset_eV": -7.22, "conduction_offset_eV": 0.44, "work_of_separation_J_per_m2": 0.29, "shortest_distance_across_A": 2.72, "interface_dipole_eV": -0.5, "alignment": "straddling (type I), with the lower conduction edge in PbS and the higher valence edge in PbS"}, "standard_errors": {}, "definitions": {"valence_offset_eV": "The film's valence edge less the substrate's.", "conduction_offset_eV": "The film's conduction edge less the substrate's.", "work_of_separation_J_per_m2": "The energy to part the interface into two relaxed slabs, with the film still strained.", "shortest_distance_across_A": "The shortest distance between an atom of the substrate and one of the film.", "interface_dipole_eV": "How far joining raises the film's levels against the substrate's, from where a common vacuum level puts them."}, "search": ["the learned potential PET-MAD, with D3's dispersion, relaxed 32 placings, and has a work of separation of 0.51 J/m² for this one", "PbS ends, before relaxing and in one cell of its face, in PbS, PbS at 3.0 Å", "CaSnF₆ ends, before relaxing and in one cell of its face, in F, F₂ at 0.8 Å, CaSn at 1.6 Å, F₃ at 2.5 Å (the cut goes through a plane of F₃, and leaves it partly filled, with F)"], "other_endings": [], "bonding": "shortest distance across 2.72 Å (F–Pb, the film's atom first); contacts within 1.17 times their covalent radii and 0.7 Å of both atoms' shortest: Ca–S 1.1 per nm² at 2.90 Å", "structure": {"cell_A": [[4.203, 4.203, 0.0], [-12.61, 8.407, 0.0], [0.0, 0.0, 56.0]], "symbols": "Pb S Pb S Pb S Pb S Pb S Pb S Pb S Pb S Pb S Pb S Pb S Pb S Pb S Pb S Pb S Pb S Pb S Pb S Pb S Pb S Pb S Pb S Pb S Pb S Pb S Pb S Pb S Pb S Pb S Pb S Pb S Pb S Pb S Pb S Pb S Pb S Pb S Pb S Pb S Pb S F F F Ca Sn F F F F F F Ca Sn F F F F F F Ca Sn F F F F F F Ca Sn F F F F F F Ca Sn F F F F F F Ca Sn F F F F F F Ca Sn F F F F F F Ca Sn F F F F F F Ca Sn F F F F F F Ca Sn F F F F F F Ca Sn F F F F F F Ca Sn F F F F F F Ca Sn F F F F F F Ca Sn F F F", "substrate_atoms": 80, "positions_from_the_learned_potential_A": [[-6.3, 10.51, 7.49], [-8.4, 8.41, 7.53], [-8.4, 8.4, 10.31], [-6.3, 10.51, 10.26], [-6.3, 10.51, 13.42], [-8.41, 8.41, 13.42], [-8.41, 8.41, 16.39], [-6.3, 10.51, 16.39], [-6.3, 10.51, 19.36], [-8.41, 8.41, 19.36], [-8.41, 8.41, 22.33], [-6.3, 10.51, 22.33], [-6.28, 10.47, 25.41], [-8.42, 8.42, 25.4], [-8.37, 8.25, 28.31], [-6.3, 10.55, 28.1], [-2.1, 6.31, 7.49], [-4.2, 4.21, 7.53], [-4.2, 4.2, 10.31], [-2.1, 6.3, 10.26], [-2.1, 6.3, 13.42], [-4.2, 4.2, 13.42], [-4.2, 4.2, 16.39], [-2.1, 6.3, 16.39], [-2.1, 6.3, 19.36], [-4.2, 4.2, 19.36], [-4.2, 4.2, 22.33], [-2.1, 6.3, 22.33], [-2.13, 6.32, 25.45], [-4.2, 4.19, 25.43], [-4.26, 4.18, 28.28], [-2.07, 6.29, 28.18], [-6.3, 6.31, 7.49], [-4.2, 8.41, 7.53], [-4.2, 8.4, 10.31], [-6.3, 6.3, 10.26], [-6.3, 6.3, 13.42], [-4.2, 8.41, 13.42], [-4.2, 8.41, 16.39], [-6.3, 6.3, 16.39], [-6.3, 6.3, 19.36], [-4.2, 8.41, 19.36], [-4.2, 8.41, 22.33], [-6.3, 6.3, 22.33], [-6.31, 6.28, 25.38], [-4.21, 8.39, 25.44], [-4.36, 8.47, 28.42], [-6.24, 6.23, 28.06], [-10.5, 10.51, 7.49], [0.01, 0.01, 7.53], [-8.4, 12.61, 10.31], [-10.5, 10.51, 10.26], [2.1, 2.1, 13.42], [0.0, 0.0, 13.42], [0.0, 0.0, 16.39], [2.1, 2.1, 16.39], [2.1, 2.1, 19.36], [0.0, 0.0, 19.36], [0.0, 0.0, 22.33], [-10.51, 10.51, 22.33], [-10.47, 10.5, 25.54], [-12.59, 8.42, 25.49], [-0.01, 0.07, 28.28], [-10.43, 10.42, 28.54], [-2.1, 2.1, 7.49], [0.01, 4.21, 7.53], [0.0, 4.2, 10.31], [-2.1, 2.1, 10.26], [-2.1, 2.1, 13.42], [0.0, 4.2, 13.42], [0.0, 4.2, 16.39], [-2.1, 2.1, 16.39], [-2.1, 2.1, 19.36], [0.0, 4.2, 19.36], [0.0, 4.2, 22.33], [-2.1, 2.1, 22.33], [-2.11, 2.11, 25.41], [0.02, 4.18, 25.34], [-0.11, 4.23, 28.25], [-2.04, 2.13, 28.17], [1.56, 3.67, 48.51], [-1.39, 1.85, 48.2], [0.06, 6.69, 48.17], [-5.3, 4.39, 47.36], [1.27, 5.3, 47.34], [2.28, 4.0, 46.16], [-0.38, 4.52, 46.6], [-3.47, 5.29, 46.41], [-2.77, 2.39, 45.82], [-1.52, 7.17, 45.75], [0.16, 1.63, 45.75], [-0.98, 3.29, 44.82], [-3.13, 6.46, 44.83], [-2.09, 5.03, 43.99], [-8.91, 12.05, 43.91], [0.72, 4.29, 43.69], [1.39, 1.4, 43.33], [-1.59, 2.07, 43.0], [-0.0, 6.98, 43.06], [-5.32, 4.47, 42.18], [0.98, 5.52, 42.17], [1.98, 4.07, 41.29], [-0.65, 4.77, 41.35], [-3.53, 5.39, 41.16], [-2.91, 2.5, 40.62], [-1.59, 7.33, 40.42], [-0.0, 1.72, 40.48], [-1.12, 3.42, 39.6], [-3.22, 6.57, 39.6], [-2.23, 5.12, 38.72], [3.56, 3.72, 38.77], [0.67, 4.34, 38.58], [1.3, 1.45, 38.04], [-1.59, 2.07, 37.84], [-0.0, 6.98, 37.9], [-5.32, 4.47, 37.02], [0.98, 5.52, 37.02], [1.91, 4.05, 36.08], [-0.65, 4.88, 36.09], [-3.43, 5.46, 36.14], [-2.88, 2.55, 35.48], [-1.59, 7.43, 35.06], [-0.2, 1.6, 34.98], [-1.1, 3.53, 34.39], [-3.33, 6.57, 34.55], [-2.83, 4.85, 33.58], [-8.98, 11.9, 33.29], [0.86, 3.79, 33.07], [-11.42, 9.57, 32.51], [-1.84, 2.17, 32.73], [-0.44, 6.03, 33.22], [-9.77, 10.68, 31.63], [0.9, 5.39, 31.88], [2.28, 4.39, 30.86], [-0.46, 4.54, 30.78], [-3.81, 2.96, 31.07], [-6.84, 5.77, 48.51], [-5.59, 8.16, 48.2], [-8.34, 8.8, 48.17], [-9.5, 10.7, 47.36], [-7.13, 7.4, 47.34], [-6.13, 6.11, 46.16], [-8.78, 6.63, 46.6], [-7.68, 11.6, 46.41], [-6.97, 8.69, 45.82], [-9.93, 9.27, 45.75], [-4.04, 7.94, 45.75], [-5.19, 9.6, 44.82], [-11.54, 8.56, 44.83], [-10.5, 7.13, 43.99], [-4.71, 5.75, 43.91], [-7.69, 6.39, 43.69], [-2.81, 7.7, 43.33], [-5.79, 8.38, 43.0], [-8.41, 9.08, 43.06], [-9.52, 10.78, 42.18], [-7.42, 7.62, 42.17], [-6.43, 6.17, 41.29], [-9.05, 6.87, 41.35], [-7.73, 11.7, 41.16], [-7.11, 8.8, 40.62], [-9.99, 9.43, 40.42], [-4.21, 8.03, 40.48], [-5.32, 9.72, 39.6], [-11.63, 8.67, 39.6], [-10.63, 7.22, 38.72], [-4.85, 5.82, 38.77], [-7.73, 6.44, 38.58], [-2.91, 7.75, 38.04], [-5.79, 8.38, 37.84], [-8.41, 9.08, 37.9], [-9.52, 10.78, 37.02], [-7.42, 7.62, 37.02], [-6.46, 6.16, 36.14], [-9.09, 6.97, 36.18], [-7.78, 11.64, 35.79], [-7.16, 8.81, 35.45], [-10.15, 9.55, 35.05], [-4.14, 8.14, 35.39], [-5.37, 9.78, 34.53], [-11.68, 8.6, 34.24], [-10.55, 7.23, 33.41], [-5.09, 5.9, 34.0], [-7.85, 6.39, 33.29], [-2.96, 7.49, 32.84], [-5.83, 8.29, 32.93], [-8.35, 8.95, 31.84], [-5.04, 4.08, 32.73], [-7.08, 7.34, 31.75], [-5.87, 5.75, 31.44], [-8.38, 6.58, 30.51], [-6.22, 8.32, 30.29]], "relaxed_positions_A": [[-6.3, 10.51, 7.49], [-8.4, 8.41, 7.53], [-8.4, 8.4, 10.31], [-6.3, 10.51, 10.26], [-6.3, 10.51, 13.42], [-8.41, 8.41, 13.42], [-8.41, 8.41, 16.39], [-6.3, 10.51, 16.39], [-6.3, 10.51, 19.36], [-8.41, 8.41, 19.36], [-8.41, 8.41, 22.33], [-6.3, 10.51, 22.33], [-6.3, 10.47, 25.36], [-8.43, 8.42, 25.37], [-8.42, 8.27, 28.21], [-6.29, 10.53, 28.1], [-2.1, 6.31, 7.49], [-4.2, 4.21, 7.53], [-4.2, 4.2, 10.31], [-2.1, 6.3, 10.26], [-2.1, 6.3, 13.42], [-4.2, 4.2, 13.42], [-4.2, 4.2, 16.39], [-2.1, 6.3, 16.39], [-2.1, 6.3, 19.36], [-4.2, 4.2, 19.36], [-4.2, 4.2, 22.33], [-2.1, 6.3, 22.33], [-2.15, 6.33, 25.42], [-4.2, 4.19, 25.42], [-4.27, 4.21, 28.22], [-2.06, 6.27, 28.22], [-6.3, 6.31, 7.49], [-4.2, 8.41, 7.53], [-4.2, 8.4, 10.31], [-6.3, 6.3, 10.26], [-6.3, 6.3, 13.42], [-4.2, 8.41, 13.42], [-4.2, 8.41, 16.39], [-6.3, 6.3, 16.39], [-6.3, 6.3, 19.36], [-4.2, 8.41, 19.36], [-4.2, 8.41, 22.33], [-6.3, 6.3, 22.33], [-6.32, 6.28, 25.37], [-4.21, 8.38, 25.45], [-4.39, 8.46, 28.36], [-6.25, 6.23, 28.1], [-10.5, 10.51, 7.49], [0.01, 0.01, 7.53], [-8.4, 12.61, 10.31], [-10.5, 10.51, 10.26], [2.1, 2.1, 13.42], [0.0, 0.0, 13.42], [0.0, 0.0, 16.39], [2.1, 2.1, 16.39], [2.1, 2.1, 19.36], [0.0, 0.0, 19.36], [0.0, 0.0, 22.33], [-10.51, 10.51, 22.33], [-10.5, 10.51, 25.35], [-12.61, 8.4, 25.46], [-0.05, 0.05, 28.24], [-10.35, 10.42, 28.64], [-2.1, 2.1, 7.49], [0.01, 4.21, 7.53], [0.0, 4.2, 10.31], [-2.1, 2.1, 10.26], [-2.1, 2.1, 13.42], [0.0, 4.2, 13.42], [0.0, 4.2, 16.39], [-2.1, 2.1, 16.39], [-2.1, 2.1, 19.36], [0.0, 4.2, 19.36], [0.0, 4.2, 22.33], [-2.1, 2.1, 22.33], [-2.14, 2.1, 25.39], [0.02, 4.16, 25.35], [-0.14, 4.22, 28.21], [-2.07, 2.09, 28.2], [1.55, 3.68, 48.45], [-1.4, 1.86, 48.14], [0.05, 6.71, 48.11], [-5.3, 4.41, 47.29], [1.27, 5.31, 47.27], [2.27, 4.02, 46.1], [-0.39, 4.54, 46.53], [-3.48, 5.3, 46.34], [-2.78, 2.4, 45.75], [-1.53, 7.18, 45.68], [0.15, 1.64, 45.68], [-0.99, 3.3, 44.75], [-3.14, 6.47, 44.76], [-2.1, 5.05, 43.92], [-8.92, 12.07, 43.85], [0.71, 4.31, 43.63], [1.38, 1.41, 43.27], [-1.59, 2.09, 42.93], [-0.01, 6.99, 42.99], [-5.33, 4.48, 42.11], [0.98, 5.54, 42.11], [1.97, 4.08, 41.23], [-0.66, 4.79, 41.28], [-3.54, 5.41, 41.09], [-2.91, 2.51, 40.55], [-1.59, 7.34, 40.35], [-0.01, 1.74, 40.41], [-1.12, 3.43, 39.53], [-3.23, 6.59, 39.53], [-2.23, 5.13, 38.65], [3.55, 3.73, 38.71], [0.66, 4.36, 38.51], [1.29, 1.46, 37.98], [-1.59, 2.09, 37.78], [-0.01, 6.99, 37.84], [-5.33, 4.48, 36.96], [0.98, 5.54, 36.95], [1.92, 4.06, 36.07], [-0.65, 4.84, 36.08], [-3.45, 5.48, 36.15], [-2.88, 2.58, 35.46], [-1.64, 7.38, 35.11], [-0.22, 1.62, 34.98], [-1.07, 3.55, 34.29], [-3.35, 6.56, 34.52], [-2.81, 4.85, 33.58], [-8.93, 11.91, 33.22], [0.88, 3.9, 33.17], [-11.36, 9.69, 32.55], [-1.82, 2.15, 32.74], [-0.42, 6.1, 33.2], [-9.7, 10.64, 31.45], [0.92, 5.41, 31.85], [2.29, 4.37, 30.9], [-0.51, 4.53, 30.89], [-3.75, 2.98, 31.06], [-6.85, 5.78, 48.45], [-5.6, 8.17, 48.14], [-8.35, 8.81, 48.11], [-9.51, 10.71, 47.29], [-7.14, 7.42, 47.27], [-6.13, 6.12, 46.1], [-8.79, 6.64, 46.53], [-7.68, 11.61, 46.34], [-6.98, 8.7, 45.75], [-9.94, 9.28, 45.68], [-4.05, 7.95, 45.68], [-5.2, 9.61, 44.75], [-11.54, 8.57, 44.76], [-10.5, 7.15, 43.92], [-4.72, 5.76, 43.85], [-7.7, 6.41, 43.63], [-2.82, 7.72, 43.27], [-5.8, 8.39, 42.93], [-8.42, 9.09, 42.99], [-9.53, 10.79, 42.11], [-7.43, 7.64, 42.11], [-6.44, 6.18, 41.23], [-9.06, 6.89, 41.28], [-7.74, 11.71, 41.09], [-7.12, 8.82, 40.55], [-10.0, 9.44, 40.35], [-4.21, 8.04, 40.41], [-5.33, 9.74, 39.53], [-11.63, 8.69, 39.53], [-10.64, 7.23, 38.65], [-4.86, 5.84, 38.71], [-7.74, 6.46, 38.51], [-2.91, 7.77, 37.98], [-5.8, 8.39, 37.78], [-8.42, 9.09, 37.84], [-9.53, 10.79, 36.96], [-7.43, 7.64, 36.95], [-6.45, 6.18, 36.12], [-9.08, 6.92, 36.15], [-7.83, 11.67, 35.75], [-7.16, 8.85, 35.43], [-10.19, 9.52, 35.13], [-4.19, 8.11, 35.36], [-5.35, 9.78, 34.41], [-11.69, 8.64, 34.19], [-10.5, 7.29, 33.43], [-5.08, 5.78, 34.03], [-7.8, 6.41, 33.33], [-2.97, 7.49, 32.83], [-5.77, 8.18, 32.97], [-8.3, 8.98, 32.04], [-5.06, 4.08, 32.57], [-7.1, 7.37, 31.74], [-5.89, 5.79, 31.44], [-8.49, 6.61, 30.63], [-6.24, 8.4, 30.35]], "largest_force_eV_per_A": 0.059}, "notes_on_the_results": {"warnings": ["Spin–orbit coupling may close or invert PbS's gap, so its edges may be out by a few tenths of an eV.", "CaSnF₆'s bare levels, and so the dipole, are those of its partly filled plane, and may be far from a real surface's. So may the line-up, where the crystals hardly bond.", "The joined cell has rearranged, moving an atom of F in CaSnF₆ by 1.3 Å, and another search could end elsewhere.", "The comparison with measurements had no search of the whole zone, and took every spin–orbit shift from r²SCAN, so it doesn't test how the edges of PbS are found here."]}, "run_times": ["structure search with the learned potential PET-MAD and D3 (192 atoms): 497 s on 16 vCPUs (Intel Xeon).", "r²SCAN+rVV10 potentials and edges of a bulk crystal in our DFT code, 2 runs (2 to 8 atoms): 5 to 6 s each on 16 vCPUs (AMD EPYC).", "HSE06 band edges of a bulk crystal in our DFT code, 2 runs (2 to 8 atoms): 7 to 8 s each on 16 vCPUs (AMD EPYC).", "r²SCAN+rVV10 relaxation of a slab in our DFT code, 3 runs (80 to 192 atoms): 102 to 1,529 s each on 16 vCPUs (AMD EPYC, Intel Xeon).", "r²SCAN+rVV10 single point of a slab in our DFT code, 3 runs (80 to 192 atoms): 22 to 371 s each on 16 vCPUs (AMD EPYC, Intel Xeon).", "HSE06 band edges of PbS, at listed points and over the zone, in our DFT code (2 atoms): 9 s on 16 vCPUs (AMD EPYC).", "HSE06 band edges of PbS over the zone, without and with spin–orbit coupling, each started from r²SCAN, in our DFT code (2 atoms): 54 s on 16 vCPUs (Intel Xeon).", "HSE06 band edges of CaSnF₆, at listed points and over the zone, in our DFT code (8 atoms): 11 s on 16 vCPUs (AMD EPYC)."]}